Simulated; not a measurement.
{"series": "Clusters of 4 atoms on bare CoSi₂(111), ending in a Si–Co–Si trilayer", "what_changes": "the metal", "about": "These values are gathered from the members' own records, and the series may have further members that aren't given here. A pair of members is compared in the methods that have both. The methods disagree on it if two put it in opposite orders, each by more than any stated margin, and it's otherwise too close to tell if one is within that margin. Signs are counted likewise. A percentage is null where the mean size is within the margin. Agreement between methods doesn't show that they're right.", "quantities": [{"quantity": "heaped less flat, for the whole cluster (positive if flat is lower), in eV", "methods_and_checks": ["Slab DFT in our DFT code, on the lowest flat and heaped clusters that a search with learned potentials and DFT found. Each semilocal method relaxed those, and any hybrid's or VASP's values are single points. A positive binding is a gain. One that breaks or much stretches a bond of the slab counts as reacted, and is used only where no other was found, or where most clusters react. A cluster is heaped if an atom sits on top of others, or stands over 1.2 Å above one and clearly further from the slab, so an upright one counts. Any other is called flat, and can be tilted, puckered or even three-dimensional. Either may be a saddle. This method missed our own marks against measurements. In r²SCAN+rVV10, dimers' binding on metals had a median error of 47% (0.09 eV; always guessing the measured median gives 34%), too strong in 6 of 14, with the right sign in 10 of 11 changes over 0.1 eV. Lone atoms' binding, nearly all on metals, had a median error of 26% (0.53 eV; always guessing the measured median gives 15%), too strong in 21 of 26, with the right sign in 48 of 62 changes over 0.1 eV. Whether the flat cluster of six is the lower gave the observed wetting in 50 of 59 pairs, and wrongly said 'wets' in 9 and 'does not wet' in 0, while guessing that metals alone are wetted gets 50. No nitride, silica or passivated face was among these. The search can miss a form's lowest cluster, and the slab, its mesh or a sheet's cell can be too small. A search of twice the effort from another seed, on 25 random pairs whose surface mostly stays intact, ended over 0.1 eV lower for 8 of 129 structures and as much higher for 1 (by at most 1.2 eV, or 11% of that one's binding against free atoms). It found 6 forms that the first hadn't, and missed 3. With a denser mesh (and a metal one layer thicker) or a wider sheet, the binding per atom of 12 clusters of four against free atoms moved by at most 0.09 eV (2%). Heaped less flat moved by at most 0.11 eV (10% of its mean size), but for one case whose new search missed the lowest heap, by 2.0 eV."], "members": [{"member": "Ag", "r²SCAN+rVV10": 0.74, "RPBE": 0.08}, {"member": "Al", "note": "Its flat form's atoms differ in height by 1.0 Å, so that form isn't a level layer.", "r²SCAN+rVV10": 2.34, "RPBE": 1.81}, {"member": "Au", "r²SCAN+rVV10": 0.6, "RPBE": -0.04}, {"member": "Bi", "note": "Its own record lists doubts.", "r²SCAN+rVV10": 1.07, "RPBE": 0.94}, {"member": "Co", "note": "Its flat form's atoms differ in height by 1.0 Å, so that form isn't a level layer.", "r²SCAN+rVV10": 3.91, "RPBE": 3.87}, {"member": "Cu", "note": "Its flat form's atoms differ in height by 0.9 Å, so that form isn't a level layer.", "r²SCAN+rVV10": 2.36, "RPBE": 1.4}, {"member": "Fe", "note": "Its flat form's atoms differ in height by 1.1 Å, so that form isn't a level layer.", "r²SCAN+rVV10": 3.17, "RPBE": 2.94}, {"member": "In", "r²SCAN+rVV10": 0.24, "RPBE": 0.67}, {"member": "Mg", "r²SCAN+rVV10": 1.79, "RPBE": 0.87}, {"member": "Mn", "note": "Its flat form's atoms differ in height by 1.1 Å, so that form isn't a level layer. Its own record lists doubts.", "r²SCAN+rVV10": 3.58, "RPBE": 3.63}, {"member": "Mo", "note": "Its flat form's atoms differ in height by 1.0 Å, so that form isn't a level layer. Its own record lists doubts.", "r²SCAN+rVV10": 0.61, "RPBE": 0.12}, {"member": "Nb", "note": "Its flat form's atoms differ in height by 1.1 Å, so that form isn't a level layer. A reacted structure lies 0.8 eV lower in r²SCAN+rVV10. Its own record lists doubts.", "r²SCAN+rVV10": 1.06, "RPBE": 0.78}, {"member": "Ni", "note": "Its flat form's atoms differ in height by 1.0 Å, so that form isn't a level layer.", "r²SCAN+rVV10": 4.91, "RPBE": 4.08}, {"member": "Pd", "note": "Its own record lists doubts.", "r²SCAN+rVV10": 3.46, "RPBE": 2.56}, {"member": "Ru", "note": "Its flat form's atoms differ in height by 1.1 Å, so that form isn't a level layer. Its own record lists doubts.", "r²SCAN+rVV10": 6.12, "RPBE": 5.05}, {"member": "Sb", "r²SCAN+rVV10": 1.43, "RPBE": 1.38}, {"member": "Sn", "r²SCAN+rVV10": 0.69, "RPBE": 0.64}, {"member": "Ti", "note": "Its flat form's atoms differ in height by 0.8 Å, so that form isn't a level layer.", "r²SCAN+rVV10": 4.56, "RPBE": 3.95}, {"member": "W", "note": "Its flat form's atoms differ in height by 1.0 Å, so that form isn't a level layer. Its own record lists doubts.", "r²SCAN+rVV10": 0.28, "RPBE": -0.34}], "agreement": {"margin": 0.05, "RPBE against r²SCAN+rVV10": {"on_each_member's_sign": {"agree": 17, "disagree": 1, "too_close_to_tell": 1}, "on_each_pair's_order": {"agree": 157, "disagree": 6, "too_close_to_tell": 8}, "mean_difference": -0.449, "mean_absolute_difference_as_percent_of_the_mean_size": 22.1, "mean_absolute_difference_in_changes_between_members_as_percent_of_their_mean_size": 23.7}}}, {"quantity": "binding per atom, against lone adatoms, in eV", "methods_and_checks": ["Slab DFT in our DFT code, on the lowest flat and heaped clusters that a search with learned potentials and DFT found. Each semilocal method relaxed those, and any hybrid's or VASP's values are single points. A positive binding is a gain. One that breaks or much stretches a bond of the slab counts as reacted, and is used only where no other was found, or where most clusters react. A cluster is heaped if an atom sits on top of others, or stands over 1.2 Å above one and clearly further from the slab, so an upright one counts. Any other is called flat, and can be tilted, puckered or even three-dimensional. Either may be a saddle. This method missed our own marks against measurements. In r²SCAN+rVV10, dimers' binding on metals had a median error of 47% (0.09 eV; always guessing the measured median gives 34%), too strong in 6 of 14, with the right sign in 10 of 11 changes over 0.1 eV. Lone atoms' binding, nearly all on metals, had a median error of 26% (0.53 eV; always guessing the measured median gives 15%), too strong in 21 of 26, with the right sign in 48 of 62 changes over 0.1 eV. Whether the flat cluster of six is the lower gave the observed wetting in 50 of 59 pairs, and wrongly said 'wets' in 9 and 'does not wet' in 0, while guessing that metals alone are wetted gets 50. No nitride, silica or passivated face was among these. The search can miss a form's lowest cluster, and the slab, its mesh or a sheet's cell can be too small. A search of twice the effort from another seed, on 25 random pairs whose surface mostly stays intact, ended over 0.1 eV lower for 8 of 129 structures and as much higher for 1 (by at most 1.2 eV, or 11% of that one's binding against free atoms). It found 6 forms that the first hadn't, and missed 3. With a denser mesh (and a metal one layer thicker) or a wider sheet, the binding per atom of 12 clusters of four against free atoms moved by at most 0.09 eV (2%). Heaped less flat moved by at most 0.11 eV (10% of its mean size), but for one case whose new search missed the lowest heap, by 2.0 eV."], "members": [{"member": "Ag", "r²SCAN+rVV10": -0.32, "RPBE": -0.3}, {"member": "Al", "note": "Its flat form's atoms differ in height by 1.0 Å, so that form isn't a level layer.", "r²SCAN+rVV10": -0.47, "RPBE": -0.29}, {"member": "Au", "r²SCAN+rVV10": -0.34, "RPBE": -0.28}, {"member": "Bi", "note": "Its own record lists doubts.", "r²SCAN+rVV10": -0.33, "RPBE": -0.31}, {"member": "Co", "note": "Its flat form's atoms differ in height by 1.0 Å, so that form isn't a level layer.", "r²SCAN+rVV10": -0.52, "RPBE": -0.35}, {"member": "Cu", "note": "Its flat form's atoms differ in height by 0.9 Å, so that form isn't a level layer.", "r²SCAN+rVV10": -0.48, "RPBE": -0.47}, {"member": "Fe", "note": "Its flat form's atoms differ in height by 1.1 Å, so that form isn't a level layer.", "r²SCAN+rVV10": -0.67, "RPBE": -0.52}, {"member": "In", "r²SCAN+rVV10": -0.14, "RPBE": -0.1}, {"member": "Mg", "r²SCAN+rVV10": -0.4, "RPBE": -0.46}, {"member": "Mn", "note": "Its flat form's atoms differ in height by 1.1 Å, so that form isn't a level layer. Its own record lists doubts.", "r²SCAN+rVV10": -0.64, "RPBE": -0.46}, {"member": "Mo", "note": "Its flat form's atoms differ in height by 1.0 Å, so that form isn't a level layer. Its own record lists doubts.", "r²SCAN+rVV10": -0.77, "RPBE": -0.63}, {"member": "Nb", "note": "Its flat form's atoms differ in height by 1.1 Å, so that form isn't a level layer. A reacted structure lies 0.8 eV lower in r²SCAN+rVV10. Its own record lists doubts.", "r²SCAN+rVV10": -1.04, "RPBE": -0.84}, {"member": "Ni", "note": "Its flat form's atoms differ in height by 1.0 Å, so that form isn't a level layer.", "r²SCAN+rVV10": -0.47, "RPBE": -0.44}, {"member": "Pd", "note": "Its own record lists doubts.", "r²SCAN+rVV10": -0.47, "RPBE": -0.37}, {"member": "Ru", "note": "Its flat form's atoms differ in height by 1.1 Å, so that form isn't a level layer. Its own record lists doubts.", "r²SCAN+rVV10": -0.4, "RPBE": -0.3}, {"member": "Sb", "r²SCAN+rVV10": -0.25, "RPBE": -0.25}, {"member": "Sn", "r²SCAN+rVV10": -0.54, "RPBE": -0.55}, {"member": "Ti", "note": "Its flat form's atoms differ in height by 0.8 Å, so that form isn't a level layer.", "r²SCAN+rVV10": -1.04, "RPBE": -0.9}, {"member": "W", "note": "Its flat form's atoms differ in height by 1.0 Å, so that form isn't a level layer. Its own record lists doubts.", "r²SCAN+rVV10": -0.73, "RPBE": -0.5}], "agreement": {"margin": 0.04, "RPBE against r²SCAN+rVV10": {"on_each_member's_sign": {"agree": 19, "disagree": 0}, "on_each_pair's_order": {"agree": 129, "disagree": 6, "too_close_to_tell": 36}, "mean_difference": 0.0895, "mean_absolute_difference_as_percent_of_the_mean_size": 18.4, "mean_absolute_difference_in_changes_between_members_as_percent_of_their_mean_size": 36.4}}}, {"quantity": "energy per atom over the bulk metal, in eV", "methods_and_checks": ["Slab DFT in our DFT code, on the lowest flat and heaped clusters that a search with learned potentials and DFT found. Each semilocal method relaxed those, and any hybrid's or VASP's values are single points. A positive binding is a gain. One that breaks or much stretches a bond of the slab counts as reacted, and is used only where no other was found, or where most clusters react. A cluster is heaped if an atom sits on top of others, or stands over 1.2 Å above one and clearly further from the slab, so an upright one counts. Any other is called flat, and can be tilted, puckered or even three-dimensional. Either may be a saddle. This method missed our own marks against measurements. In r²SCAN+rVV10, dimers' binding on metals had a median error of 47% (0.09 eV; always guessing the measured median gives 34%), too strong in 6 of 14, with the right sign in 10 of 11 changes over 0.1 eV. Lone atoms' binding, nearly all on metals, had a median error of 26% (0.53 eV; always guessing the measured median gives 15%), too strong in 21 of 26, with the right sign in 48 of 62 changes over 0.1 eV. Whether the flat cluster of six is the lower gave the observed wetting in 50 of 59 pairs, and wrongly said 'wets' in 9 and 'does not wet' in 0, while guessing that metals alone are wetted gets 50. No nitride, silica or passivated face was among these. The search can miss a form's lowest cluster, and the slab, its mesh or a sheet's cell can be too small. A search of twice the effort from another seed, on 25 random pairs whose surface mostly stays intact, ended over 0.1 eV lower for 8 of 129 structures and as much higher for 1 (by at most 1.2 eV, or 11% of that one's binding against free atoms). It found 6 forms that the first hadn't, and missed 3. With a denser mesh (and a metal one layer thicker) or a wider sheet, the binding per atom of 12 clusters of four against free atoms moved by at most 0.09 eV (2%). Heaped less flat moved by at most 0.11 eV (10% of its mean size), but for one case whose new search missed the lowest heap, by 2.0 eV."], "members": [{"member": "Ag", "r²SCAN+rVV10": 0.05, "RPBE": -0.06}, {"member": "Al", "note": "Its flat form's atoms differ in height by 1.0 Å, so that form isn't a level layer.", "r²SCAN+rVV10": -0.56, "RPBE": -0.36}, {"member": "Au", "r²SCAN+rVV10": 0.0, "RPBE": -0.18}, {"member": "Co", "note": "Its flat form's atoms differ in height by 1.0 Å, so that form isn't a level layer.", "r²SCAN+rVV10": -0.11, "RPBE": -0.17}, {"member": "Cu", "note": "Its flat form's atoms differ in height by 0.9 Å, so that form isn't a level layer.", "r²SCAN+rVV10": -0.17, "RPBE": -0.14}, {"member": "Fe", "note": "Its flat form's atoms differ in height by 1.1 Å, so that form isn't a level layer.", "r²SCAN+rVV10": 0.0, "RPBE": -0.04}, {"member": "Mg", "r²SCAN+rVV10": -0.99, "RPBE": -0.52}, {"member": "Mo", "note": "Its flat form's atoms differ in height by 1.0 Å, so that form isn't a level layer. Its own record lists doubts.", "r²SCAN+rVV10": 0.75, "RPBE": 0.79}, {"member": "Nb", "note": "Its flat form's atoms differ in height by 1.1 Å, so that form isn't a level layer. A reacted structure lies 0.8 eV lower in r²SCAN+rVV10. Its own record lists doubts.", "r²SCAN+rVV10": 0.26, "RPBE": 0.39}, {"member": "Ni", "note": "Its flat form's atoms differ in height by 1.0 Å, so that form isn't a level layer.", "r²SCAN+rVV10": -0.43, "RPBE": -0.45}, {"member": "Pd", "note": "Its own record lists doubts.", "r²SCAN+rVV10": -0.52, "RPBE": -0.68}, {"member": "Ru", "note": "Its flat form's atoms differ in height by 1.1 Å, so that form isn't a level layer. Its own record lists doubts.", "r²SCAN+rVV10": 0.13, "RPBE": 0.12}, {"member": "Ti", "note": "Its flat form's atoms differ in height by 0.8 Å, so that form isn't a level layer.", "r²SCAN+rVV10": -0.56, "RPBE": -0.3}, {"member": "W", "note": "Its flat form's atoms differ in height by 1.0 Å, so that form isn't a level layer. Its own record lists doubts.", "r²SCAN+rVV10": 1.35, "RPBE": 1.29}], "agreement": {"margin": 0.04, "RPBE against r²SCAN+rVV10": {"on_each_member's_sign": {"agree": 11, "disagree": 1, "too_close_to_tell": 2}, "on_each_pair's_order": {"agree": 80, "disagree": 3, "too_close_to_tell": 8}, "mean_difference": 0.035, "mean_absolute_difference_as_percent_of_the_mean_size": 30.1, "mean_absolute_difference_in_changes_between_members_as_percent_of_their_mean_size": 30.0}}}]}